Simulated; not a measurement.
{"subject": "Diffusion of Ta in place of Ni, with one Ni vacancy, along the Σ5 (310)[001] symmetric tilt boundary of NiAl (CsCl type)", "series": ["Vacancies, alone or with a guest, diffusing along the Σ5 (310)[001] symmetric tilt boundary of NiAl (CsCl type), in which the moving element changes", "Diffusion of Ta in place of Ni, with one Ni vacancy, along grain boundaries of NiAl (CsCl type), in which the boundary changes"], "method": "Plane-wave PAW r²SCAN, at a cutoff of 480 eV, with no spin–orbit coupling, zero-point energy, tunnelling or entropy. The periodic cell has 168 sites and one defect, 8.6 Å from its images. Its size is fixed, as are the atoms at its second boundary, 13.1 Å away. The perfect crystal's cell has 128 sites, and meshes that are about as dense. A learned potential proposed the defect's forms and the hops between them, some of several atoms at once, within about 4.5 Å of the boundary. An optimiser of ours then relaxed on r²SCAN's forces the forms that might be lowest, and the forms and saddles of the lowest routes, aiming at 0.03 eV/Å, on 5 k-points and with a Gaussian smearing of 0.25 eV. Those runs had no spin. It passed by those of the host's hops that the potential, corrected by the case's DFT results, put about 0.3 eV or more under their route's top. Hops in which atoms pass from site to site in a ring round the cell, or that take an antisite about half its width from the rest of the defect, were left out. Each relaxed hop was traced from end to end, in steps that move no atom by more than about 1 Å, so a short one may have no points but its ends and its top. No frequencies were calculated. Each energy is a single point on 28 k-points, with a search for lower electronic states, extrapolated from a smearing of 0.15 eV. There the program solves a few k-points and interpolates to the rest, and the search's trials take a coarser mesh. The other methods are such single points on r²SCAN's deciding structures, on 28 k-points, scaled to their own volume of NiAl: PBEsol (360 eV, lengths × 0.9993) and RPBE (360 eV, lengths × 1.0186). Lengths, charges and moments are r²SCAN's. A route is a chain of hops that carries Ta on without end, at least partly along the named direction, and its migration barrier is its highest point over that defect's lowest form. A guest and its vacancy or extra atom travel together, within about half the cell's width, so routes on which they part are left out. Of the host's atoms only Ni was sent from site to site, so forms and routes with antisites weren't sought, though any that turned up count. They could raise or lower the barrier. Each migration barrier counts from the lowest state in its own cell, so where the boundary binds the mover it can have a higher one than the crystal and still carry more.", "known_errors": "In random cases without a gap, a second search, twice as hard and on another potential, changed the easiest direction's value by 0.03 eV on average (2% of the mean value), and by over 0.1 eV in 4 of 32, and the other direction's by 0.02 eV on average (1% of the mean value), and by over 0.1 eV in 3 of 32. In tests, mostly of metals' grain boundaries, a new search in a cell of about twice the area changed the easiest direction's value by 0.15 eV on average (8% of the mean value), and by over 0.1 eV in 7 of 12, and the other direction's by 0.13 eV on average (6% of the mean value), and by over 0.1 eV in 3 of 11. One ordered boundary or interface at 0 K isn't a real one, which is more disordered and has many routes. ", "lab_check": "Too few measurements could be compared to pass or fail our migration barriers in conducting compounds. The mean error of r²SCAN was 1.56 eV for 3 loosely measured activation energies of guests in films of TiN (205% of their size, with all of ours too high). Such measurements disagree widely, and a film may have open gaps between its grains.", "clean_boundary": {"method": "r²SCAN", "crystal": "CsCl type", "sigma": 5, "disorientation_deg": 36.87, "energy_J_m2": 1.22, "excess_volume_A": 0.39, "work_of_separation_J_m2": 3.52, "roomiest_hole_radius_A": 2.18, "roomiest_hole_radius_in_the_bulk_A": 1.6, "repeat_in_coincidence_cells": 1, "found_by": "A search of 664 trials on interatomic potentials, ranked by the learned PET-MAD, varied the grains' slide, the boundary's number of atoms and its repeat, at the crystal's composition. r²SCAN relaxed the lowest candidates, and this is the lowest of those that ended soundly, or the simplest that ties with it."}, "doubts": ["At the boundary a lone Ni vacancy's lowest route passes through antisites in r²SCAN. Those weren't sought systematically beside the guest, so the guest's barrier may be too high, and its values don't compare with that vacancy's.", "Some of these results are doubtful; see the notes after them."], "in_the_perfect_crystal": [{"defect": "Ta in place of Ni, with one Ni vacancy", "searched": {"PET-MAD": {"starts": 20, "forms": 5, "paths": 10}, "r²SCAN": {"forms": 2, "paths": 2}}, "forms": [{"form": "A", "Ta": {"neighbours_A": {"Al": [2.61, 2.62, 2.62, 2.62, 2.62, 2.62, 2.63, 2.63], "Ni": [2.84, 2.84, 2.84, 2.84, 2.87, 2.88]}, "next_atom_beyond_those_A": 4.04, "Voronoi_volume_A3": 13.2, "from_the_nearest_Ni_site_A": 0.03, "Bader_charge_e": -1.41}, "emptiest_Ni_site_before_it_was_emptied": {"neighbours_A": {"Al": [2.48, 2.48, 2.48, 2.48, 2.48, 2.48, 2.48, 2.48], "Ni": [2.86, 2.86, 2.86, 2.86, 2.86, 2.86]}, "next_atom_beyond_those_A": 4.05, "Voronoi_volume_A3": 11.7}, "nearest_atom_to_that_site_now_A": 2.35, "Ta_to_that_A": 4.02, "over_the_lowest_form_eV": {"r²SCAN": 0.0}}, {"form": "B", "Ta": {"neighbours_A": {"Al": [2.6, 2.6, 2.6, 2.6, 2.62, 2.62, 2.62, 2.62], "Ni": [2.79, 2.83, 2.83, 2.83, 2.84]}, "next_atom_beyond_those_A": 4.04, "Voronoi_volume_A3": 13.2, "from_the_nearest_Ni_site_A": 0.09, "Bader_charge_e": -1.95}, "emptiest_Ni_site_before_it_was_emptied": {"neighbours_A": {"Al": [2.48, 2.48, 2.48, 2.48, 2.48, 2.48, 2.48, 2.48], "Ni": [2.86, 2.86, 2.86, 2.86, 2.86, 2.86]}, "next_atom_beyond_those_A": 4.05, "Voronoi_volume_A3": 11.7}, "nearest_atom_to_that_site_now_A": 2.42, "Ta_to_that_A": 2.95, "over_the_lowest_form_eV": {"r²SCAN": 0.5}}], "main_hops": [{"hop": 1, "between_forms": ["B", "B"], "atoms_that_move_A": [["Ta", 3.04]], "Ta_at_the_top": {"neighbours_A": {"Al": [2.48, 2.48, 2.48, 2.48]}, "next_atom_beyond_those_A": 3.17, "Voronoi_volume_A3": 16.9}, "top_over_its_two_ends_eV": {"r²SCAN": [1.29, 1.29]}, "top_over_the_lowest_form_eV": {"r²SCAN": 1.79}}, {"hop": 2, "between_forms": ["A", "B"], "atoms_that_move_A": [["Ni", 2.98]], "Ni_at_the_top": {"neighbours_A": {"Al": [2.19, 2.22, 2.32, 2.36]}, "next_atom_beyond_those_A": 2.84, "Voronoi_volume_A3": 15.4}, "top_over_its_two_ends_eV": {"r²SCAN": [2.76, 2.27]}, "top_over_the_lowest_form_eV": {"r²SCAN": 2.76}}], "lowest_route_in_any_direction": {"hops_in_a_repeat": 5, "repeat_A": 2.86, "highest_hop": 2, "migration_barrier_eV": {"r²SCAN": 2.76, "PBEsol": 2.62, "RPBE": 2.37}}}], "at_the_boundary": [{"defect": "Ta in place of Ni, with one Ni vacancy", "searched": {"PET-MAD": {"starts": 91, "forms": 125, "paths": 174}, "r²SCAN": {"forms": 31, "paths": 16, "further_tops_looked_at": 1}}, "forms": [{"form": "A", "Ta": {"height_A": 0.05, "neighbours_A": {"Ni": [2.6, 3.07, 3.1, 3.11, 3.13], "Al": [2.74, 2.74, 2.82, 2.83, 2.86, 2.86, 3.25, 3.25]}, "next_atom_beyond_those_A": 3.35, "Voronoi_volume_A3": 17.4, "from_the_nearest_Ni_site_A": 1.16}, "emptiest_Ni_site_before_it_was_emptied": {"height_A": 1.18, "neighbours_A": {"Ni": [2.36, 2.74, 2.75, 2.86, 2.86], "Al": [2.41, 2.41, 2.44, 2.44, 2.59, 2.59]}, "next_atom_beyond_those_A": 3.1, "Voronoi_volume_A3": 12.6}, "nearest_atom_to_that_site_now_A": 1.27, "Ta_to_that_A": 1.27, "over_the_lowest_form_eV": {"r²SCAN": 0.0}}, {"form": "B", "Ta": {"height_A": 0.73, "neighbours_A": {"Ni": [2.3, 2.65, 2.85, 2.86, 3.06], "Al": [2.65, 2.66, 2.83, 2.83, 2.84, 2.84]}, "next_atom_beyond_those_A": 3.15, "Voronoi_volume_A3": 15.0, "from_the_nearest_Ni_site_A": 0.57}, "emptiest_Ni_site_before_it_was_emptied": {"height_A": 2.97, "neighbours_A": {"Al": [2.41, 2.41, 2.44, 2.44, 2.5, 2.5, 2.53, 2.53], "Ni": [2.76, 2.86, 2.86, 2.87, 2.96, 3.06]}, "next_atom_beyond_those_A": 3.98, "Voronoi_volume_A3": 11.7}, "nearest_atom_to_that_site_now_A": 2.3, "Ta_to_that_A": 3.96, "over_the_lowest_form_eV": {"r²SCAN": 0.63}}, {"form": "C", "Ta": {"height_A": 0.72, "neighbours_A": {"Ni": [2.29, 2.62, 2.64, 3.04], "Al": [2.63, 2.71, 2.78, 2.8, 2.84, 2.9]}, "next_atom_beyond_those_A": 3.1, "Voronoi_volume_A3": 15.2, "from_the_nearest_Ni_site_A": 0.61}, "emptiest_Ni_site_before_it_was_emptied": {"height_A": 1.18, "neighbours_A": {"Ni": [2.36, 2.74, 2.75, 2.86, 2.86], "Al": [2.41, 2.41, 2.44, 2.44, 2.59, 2.59]}, "next_atom_beyond_those_A": 3.1, "Voronoi_volume_A3": 12.6}, "nearest_atom_to_that_site_now_A": 2.24, "Ta_to_that_A": 3.12, "over_the_lowest_form_eV": {"r²SCAN": 1.24}}, {"form": "D", "Ta": {"height_A": 2.81, "neighbours_A": {"Ni": [2.44, 2.93, 2.93, 2.97, 3.13], "Al": [2.6, 2.6, 2.64, 2.64, 2.81, 2.81, 2.85, 2.85]}, "next_atom_beyond_those_A": 3.25, "Voronoi_volume_A3": 14.4, "from_the_nearest_Ni_site_A": 0.56}, "emptiest_Ni_site_before_it_was_emptied": {"height_A": 1.18, "neighbours_A": {"Ni": [2.36, 2.74, 2.75, 2.86, 2.86], "Al": [2.41, 2.41, 2.44, 2.44, 2.59, 2.59]}, "next_atom_beyond_those_A": 3.1, "Voronoi_volume_A3": 12.6}, "nearest_atom_to_that_site_now_A": 2.01, "Ta_to_that_A": 3.5, "host_atoms_well_off_their_sites": 2, "over_the_lowest_form_eV": {"r²SCAN": 1.49}}], "main_hops": [{"hop": 1, "between_forms": ["C", "C"], "atoms_that_move_A": [["Ta", 3.27]], "Ta_at_the_top": {"height_A": 0.81, "neighbours_A": {"Ni": [2.45, 2.45], "Al": [2.51, 2.55, 2.59]}, "next_atom_beyond_those_A": 3.1, "Voronoi_volume_A3": 16.8}, "top_over_its_two_ends_eV": {"r²SCAN": [0.95, 0.95]}, "top_over_the_lowest_form_eV": {"r²SCAN": 2.2}}, {"hop": 2, "between_forms": ["D", "B"], "atoms_that_move_A": [["Ta", 3.43], ["Al", 1.22], ["Al", 1.22]], "Ta_at_the_top": {"height_A": 2.0, "neighbours_A": {"Ni": [2.29], "Al": [2.52, 2.52, 2.73, 2.73]}, "next_atom_beyond_those_A": 3.04, "Voronoi_volume_A3": 17.6}, "top_over_its_two_ends_eV": {"r²SCAN": [2.9, 3.76]}, "top_over_the_lowest_form_eV": {"r²SCAN": 4.39}}], "lowest_route_along_[001]": {"hops_in_a_repeat": 5, "repeat_A": {"[001]": 2.86, "[1-30]": 0.0}, "highest_hop": 1, "migration_barrier_eV": {"r²SCAN": 2.2, "PBEsol": 2.14, "RPBE": 1.9}}, "lowest_route_along_[1-30]": {"hops_in_a_repeat": 18, "repeat_A": {"[001]": 2.86, "[1-30]": 9.06}, "highest_hop": 2, "migration_barrier_eV": {"r²SCAN": 4.39, "PBEsol": 4.19, "RPBE": 3.82}}}], "result": {"in the perfect crystal": {"migration_barrier_eV": {"r²SCAN": 2.76, "PBEsol": 2.62, "RPBE": 2.37}}, "along [001]": {"migration_barrier_eV": {"r²SCAN": 2.2, "PBEsol": 2.14, "RPBE": 1.9}}, "along [1-30]": {"migration_barrier_eV": {"r²SCAN": 4.39, "PBEsol": 4.19, "RPBE": 3.82}}, "segregation_energy_eV_negative_if_bound": {"r²SCAN": -2.3, "PBEsol": -2.16, "RPBE": -1.85}, "easiest_top_over_the_lowest_state_in_the_perfect_crystal_eV": {"r²SCAN": -0.1, "PBEsol": -0.02, "RPBE": 0.06}, "easiest_direction_less_the_perfect_crystal_eV": {"r²SCAN": -0.57, "PBEsol": -0.48, "RPBE": -0.46}, "agreement": "The methods agree on the sign. In r²SCAN, PBEsol and RPBE the migration barrier is lower along the boundary. They span 0.11 eV, or 19% of the largest.", "with_the_segregation_energy_counted": {"about": "That difference plus the segregation energy is the change in the activation energy of the flux that this defect carries, while it's dilute and in equilibrium with the perfect crystal. A strongly bound one soon fills its sites, and then gains less. Another defect may carry more.", "easiest_direction_less_the_perfect_crystal_eV": {"r²SCAN": -2.86, "PBEsol": -2.65, "RPBE": -2.31}, "agreement": "The methods agree on the sign. In r²SCAN, PBEsol and RPBE that flux has a lower activation energy along the boundary. They span 0.55 eV, or 19% of the largest."}, "log10_rates": {"about": "The common logarithm of (kT/h) exp(−E/kT), per second, with that migration barrier as E. The prefactor is assumed, and entropies and correlation are left out, so it may be off by a few powers of ten. It's for a defect that is already there.", "at_100_C": {"easiest direction": {"r²SCAN": -16.8, "PBEsol": -16.0, "RPBE": -12.8, "spread": 4.0}, "perfect crystal": {"r²SCAN": -24.4, "PBEsol": -22.5, "RPBE": -19.1, "spread": 5.3}}, "at_400_C": {"easiest direction": {"r²SCAN": -3.3, "PBEsol": -2.9, "RPBE": -1.1, "spread": 2.2}, "perfect crystal": {"r²SCAN": -7.5, "PBEsol": -6.5, "RPBE": -4.6, "spread": 2.9}}}}, "structures": {"of": "Ta in place of Ni, with one Ni vacancy, at the boundary, relaxed in r²SCAN", "cell_A": [[8.5913, 0.0, 0.0], [0.0, 9.056, 0.0], [0.0, 0.0, 26.1439]], "boundary_at_z_A": 13.07, "symbols": "Al Al Al Al Al Al Al Al Al Al Al Al Al Al Al Ni Ni Ni Ni Ni Ni Ni Ni Ni Al Al Al Al Al Al Al Al Al Al Al Al Al Al Al Al Al Al Al Al Al Al Al Al Al Al Al Al Al Al Al Al Al Al Al Al Al Al Al Al Al Al Al Al Al Al Al Al Al Al Al Al Al Al Al Al Al Al Al Al Al Al Al Al Al Al Al Al Al Ni Ni Ni Ni Ni Ni Ni Ni Ni Ni Ni Ni Ni Ni Ni Ni Ni Ni Ni Ni Ni Ni Ni Ni Ni Ni Ni Ni Ni Ni Ni Ni Ni Ni Ni Ni Ni Ni Ni Ni Ni Ni Ni Ni Ni Ni Ni Ni Ni Ni Ni Ni Ni Ni Ni Ni Ni Ni Ni Ni Ni Ni Ni Ni Ni Ni Ni Ni Ni Ni Ni Ni Ni Ta", "lowest_form_A": [[1.43, 5.4, 0.0], [1.43, 2.71, 1.27], [1.43, 0.0, 1.85], [1.43, 0.0, 24.29], [1.43, 2.71, 24.87], [4.3, 5.4, 0.0], [4.3, 2.71, 1.27], [4.3, 0.0, 1.85], [4.3, 0.0, 24.29], [4.3, 2.71, 24.87], [7.16, 5.4, 0.0], [7.16, 2.71, 1.27], [7.16, 0.0, 1.85], [7.16, 0.0, 24.29], [7.16, 2.71, 24.87], [0.0, 1.01, 0.0], [0.0, 7.2, 1.18], [0.0, 7.2, 24.96], [2.86, 1.01, 0.0], [2.86, 7.2, 1.18], [2.86, 7.2, 24.96], [5.73, 1.01, 0.0], [5.73, 7.2, 1.18], [5.73, 7.2, 24.96], [1.43, 6.34, 2.92], [1.43, 3.62, 3.86], [1.44, 0.89, 4.73], [1.44, 7.26, 5.59], [1.43, 4.51, 6.56], [1.43, 1.78, 7.48], [1.43, 8.16, 8.32], [1.43, 5.42, 9.23], [1.39, 2.67, 10.28], [1.43, 9.04, 11.17], [1.45, 6.36, 11.79], [1.55, 3.84, 13.08], [1.44, 6.38, 14.35], [1.41, 9.07, 14.96], [1.39, 2.68, 15.87], [1.43, 5.43, 16.92], [1.44, 8.17, 17.83], [1.44, 1.79, 18.66], [1.43, 4.52, 19.58], [1.44, 7.26, 20.55], [1.44, 0.9, 21.41], [1.43, 3.62, 22.29], [1.43, 6.34, 23.22], [4.3, 6.34, 2.92], [4.3, 3.62, 3.86], [4.3, 0.89, 4.74], [4.3, 7.26, 5.59], [4.3, 4.51, 6.56], [4.3, 1.79, 7.49], [4.3, 8.17, 8.33], [4.3, 5.43, 9.21], [4.3, 2.71, 10.18], [4.3, 9.06, 11.19], [4.3, 6.38, 11.8], [4.3, 3.67, 13.08], [4.3, 6.38, 14.35], [4.3, 9.07, 14.95], [4.3, 2.72, 15.96], [4.3, 5.45, 16.93], [4.3, 8.18, 17.81], [4.3, 1.8, 18.65], [4.3, 4.52, 19.58], [4.3, 7.27, 20.55], [4.3, 0.9, 21.41], [4.3, 3.62, 22.29], [4.3, 6.34, 23.22], [7.16, 6.34, 2.92], [7.16, 3.62, 3.86], [7.15, 0.89, 4.73], [7.16, 7.26, 5.59], [7.17, 4.51, 6.56], [7.16, 1.78, 7.48], [7.16, 8.16, 8.32], [7.17, 5.42, 9.23], [7.21, 2.67, 10.29], [7.17, 9.04, 11.17], [7.15, 6.36, 11.79], [7.05, 3.84, 13.08], [7.16, 6.38, 14.35], [7.19, 9.07, 14.96], [7.21, 2.68, 15.87], [7.17, 5.43, 16.92], [7.16, 8.17, 17.83], [7.16, 1.79, 18.66], [7.17, 4.52, 19.58], [7.16, 7.26, 20.55], [7.15, 0.9, 21.41], [7.16, 3.62, 22.29], [7.16, 6.34, 23.22], [0.0, 4.57, 2.01], [0.0, 1.77, 2.96], [0.0, 8.18, 3.74], [0.0, 5.43, 4.75], [0.0, 2.69, 5.68], [0.0, -0.01, 6.49], [0.0, 6.34, 7.39], [0.0, 3.56, 8.42], [0.0, 0.88, 9.3], [0.0, 7.27, 10.07], [0.0, 4.47, 11.11], [0.0, 8.03, 13.06], [0.0, 4.49, 15.05], [0.0, 7.29, 16.08], [0.0, 0.89, 16.86], [0.0, 3.57, 17.73], [0.0, 6.36, 18.75], [0.0, 0.0, 19.65], [0.0, 2.7, 20.46], [0.0, 5.43, 21.4], [0.0, 8.18, 22.4], [0.0, 1.77, 23.18], [0.0, 4.57, 24.13], [2.86, 4.57, 2.01], [2.87, 1.77, 2.96], [2.87, 8.17, 3.74], [2.87, 5.43, 4.74], [2.87, 2.7, 5.69], [2.87, 0.0, 6.53], [2.86, 6.35, 7.4], [2.84, 3.59, 8.39], [2.85, 0.9, 9.33], [2.87, 7.29, 10.09], [2.88, 4.5, 11.04], [2.87, 1.84, 11.92], [2.85, 8.12, 13.07], [2.86, 1.85, 14.23], [2.88, 4.51, 15.11], [2.86, 7.31, 16.05], [2.84, 0.91, 16.8], [2.85, 3.6, 17.75], [2.87, 6.36, 18.75], [2.87, 0.01, 19.62], [2.87, 2.7, 20.45], [2.86, 5.43, 21.4], [2.87, 8.18, 22.41], [2.87, 1.77, 23.18], [2.86, 4.57, 24.13], [5.73, 4.57, 2.01], [5.73, 1.77, 2.96], [5.73, 8.17, 3.74], [5.73, 5.43, 4.74], [5.73, 2.7, 5.69], [5.73, -0.0, 6.53], [5.73, 6.35, 7.4], [5.75, 3.59, 8.39], [5.75, 0.9, 9.33], [5.73, 7.29, 10.09], [5.72, 4.5, 11.04], [5.72, 1.84, 11.92], [5.75, 8.11, 13.07], [5.73, 1.85, 14.23], [5.73, 4.51, 15.1], [5.74, 7.31, 16.05], [5.76, 0.91, 16.8], [5.75, 3.6, 17.75], [5.73, 6.36, 18.75], [5.73, 0.01, 19.62], [5.73, 2.7, 20.46], [5.73, 5.43, 21.4], [5.72, 8.18, 22.41], [5.73, 1.77, 23.18], [5.73, 4.57, 24.13], [0.02, 1.58, 13.02]], "top_of_the_easiest_route_A": [[1.43, 5.4, 0.0], [1.43, 2.71, 1.27], [1.43, 0.0, 1.85], [1.43, 0.0, 24.29], [1.43, 2.71, 24.87], [4.3, 5.4, 0.0], [4.3, 2.71, 1.27], [4.3, 0.0, 1.85], [4.3, 0.0, 24.29], [4.3, 2.71, 24.87], [7.16, 5.4, 0.0], [7.16, 2.71, 1.27], [7.16, 0.0, 1.85], [7.16, 0.0, 24.29], [7.16, 2.71, 24.87], [0.0, 1.01, 0.0], [0.0, 7.2, 1.18], [0.0, 7.2, 24.96], [2.86, 1.01, 0.0], [2.86, 7.2, 1.18], [2.86, 7.2, 24.96], [5.73, 1.01, 0.0], [5.73, 7.2, 1.18], [5.73, 7.2, 24.96], [1.43, 6.32, 2.91], [1.43, 3.59, 3.84], [1.43, 0.85, 4.72], [1.43, 7.21, 5.58], [1.43, 4.46, 6.51], [1.43, 1.72, 7.41], [1.44, 8.05, 8.27], [1.43, 5.34, 9.16], [1.44, 2.74, 9.87], [1.44, 8.65, 10.94], [1.44, 6.26, 11.8], [1.44, 4.05, 13.32], [1.44, 6.46, 14.38], [1.44, 9.15, 14.89], [1.44, 2.78, 15.99], [1.44, 5.52, 16.95], [1.44, 8.23, 17.81], [1.43, 1.84, 18.66], [1.43, 4.58, 19.61], [1.43, 7.31, 20.56], [1.43, 0.93, 21.4], [1.43, 3.64, 22.29], [1.43, 6.36, 23.23], [4.3, 6.32, 2.9], [4.3, 3.59, 3.84], [4.3, 0.85, 4.72], [4.3, 7.22, 5.57], [4.33, 4.46, 6.51], [4.3, 1.7, 7.48], [4.31, 8.11, 8.32], [4.34, 5.31, 9.22], [4.22, 2.6, 10.24], [4.24, 8.99, 11.2], [4.3, 6.26, 11.79], [4.28, 3.67, 13.09], [4.29, 6.42, 14.33], [4.31, 9.12, 14.86], [4.32, 2.79, 16.03], [4.31, 5.53, 16.95], [4.31, 8.22, 17.82], [4.3, 1.84, 18.66], [4.29, 4.58, 19.62], [4.3, 7.31, 20.56], [4.3, 0.92, 21.41], [4.3, 3.64, 22.3], [4.3, 6.36, 23.23], [7.16, 6.32, 2.9], [7.16, 3.59, 3.84], [7.16, 0.85, 4.72], [7.16, 7.22, 5.57], [7.12, 4.46, 6.51], [7.16, 1.7, 7.48], [7.15, 8.11, 8.32], [7.12, 5.31, 9.22], [7.24, 2.6, 10.24], [7.23, 8.98, 11.2], [7.16, 6.26, 11.79], [7.18, 3.67, 13.09], [7.18, 6.42, 14.33], [7.16, 9.13, 14.86], [7.14, 2.79, 16.03], [7.15, 5.53, 16.95], [7.15, 8.22, 17.82], [7.16, 1.84, 18.66], [7.17, 4.58, 19.62], [7.16, 7.31, 20.56], [7.16, 0.92, 21.41], [7.16, 3.64, 22.3], [7.16, 6.36, 23.23], [0.0, 4.56, 2.0], [-0.0, 1.75, 2.96], [0.0, 8.14, 3.73], [-0.0, 5.4, 4.72], [-0.02, 2.65, 5.65], [-0.01, -0.07, 6.5], [-0.03, 6.27, 7.37], [-0.08, 3.56, 8.26], [0.05, 0.8, 9.33], [-0.06, 7.08, 10.01], [0.08, 4.38, 11.08], [0.05, 8.08, 13.03], [-0.03, 1.95, 14.2], [-0.04, 4.58, 15.19], [-0.01, 7.39, 16.04], [-0.01, 0.94, 16.8], [-0.0, 3.68, 17.8], [0.0, 6.42, 18.76], [0.0, 0.05, 19.61], [0.0, 2.74, 20.46], [0.0, 5.47, 21.42], [0.0, 8.2, 22.41], [0.0, 1.78, 23.18], [0.0, 4.58, 24.14], [2.86, 4.56, 2.0], [2.86, 1.75, 2.96], [2.86, 8.14, 3.73], [2.87, 5.4, 4.72], [2.89, 2.65, 5.65], [2.87, -0.07, 6.5], [2.9, 6.27, 7.37], [2.94, 3.56, 8.26], [2.82, 0.8, 9.33], [2.92, 7.08, 10.01], [2.8, 4.38, 11.08], [2.82, 8.08, 13.04], [2.91, 1.95, 14.2], [2.91, 4.58, 15.18], [2.88, 7.39, 16.04], [2.88, 0.94, 16.8], [2.87, 3.68, 17.8], [2.87, 6.42, 18.76], [2.87, 0.05, 19.61], [2.86, 2.74, 20.46], [2.86, 5.47, 21.42], [2.86, 8.2, 22.41], [2.86, 1.78, 23.18], [2.86, 4.58, 24.14], [5.73, 4.56, 2.0], [5.73, 1.74, 2.96], [5.73, 8.14, 3.72], [5.73, 5.41, 4.71], [5.73, 2.62, 5.67], [5.73, -0.06, 6.5], [5.73, 6.31, 7.37], [5.73, 3.48, 8.39], [5.73, 0.84, 9.4], [5.73, 7.2, 10.09], [5.73, 4.31, 11.1], [5.73, 1.74, 11.94], [5.73, 8.05, 12.99], [5.73, 1.97, 14.28], [5.73, 4.58, 15.1], [5.73, 7.37, 16.01], [5.73, 0.93, 16.79], [5.73, 3.69, 17.83], [5.73, 6.42, 18.77], [5.73, 0.04, 19.61], [5.73, 2.74, 20.47], [5.73, 5.47, 21.43], [5.73, 8.2, 22.41], [5.73, 1.78, 23.18], [5.73, 4.58, 24.14], [1.44, 1.73, 12.26]]}, "notes_on_the_results": {"doubts": ["For Ta in place of Ni, with one Ni vacancy, at the boundary: at its highest point along [1-30] the two sides have sheared by 0.4 Å, which one defect couldn't do to a wide boundary, so that barrier may depend on the cell's width.", "For Ta in place of Ni, with one Ni vacancy, at the boundary: its route along [1-30] passes a form with an atom on another element's site, and such routes weren't sought systematically."]}, "run_times": ["search for forms and paths on the learned potential PET-MAD, 2 runs (167 atoms): 42 to 2,935 s each on 16 vCPUs (AMD EPYC, Intel Xeon).", "force constants on the learned potential PET-MAD, from which DFT's optimiser starts, 10 runs (167 atoms): 38 to 307 s each on 8 vCPUs (AMD EPYC, Intel Xeon).", "r²SCAN relaxations of forms, paths and saddles in the DFT code, 13 runs (167 atoms): 14 to 160 s each on one H100.", "search for forms and paths on the learned potential PET-MAD, 13 runs (127 to 167 atoms): 2 to 774 s each on 8 vCPUs (AMD EPYC, AMD EPYC 9755, Intel Xeon).", "r²SCAN single point, with a search for lower electronic states, in the DFT code, 10 runs (127 to 167 atoms): 43 to 49 s each on one H100.", "PBEsol stresses of the perfect crystal, for its lattice, in the DFT code (2 atoms): 5 s on 16 vCPUs (AMD EPYC).", "PBEsol single point, with a search for lower electronic states, in the DFT code, 5 runs (127 to 167 atoms): 20 to 28 s each on one H100.", "RPBE stresses of the perfect crystal, for its lattice, in the DFT code (2 atoms): 7 s on 16 vCPUs (AMD EPYC).", "RPBE single point, with a search for lower electronic states, in the DFT code, 6 runs (127 to 167 atoms): 18 to 27 s each on one H100.", "r²SCAN single point, with a search for lower electronic states, in the DFT code, 2 runs (128 to 168 atoms): 32 to 44 s each on one H200.", "PBEsol single point, with a search for lower electronic states, in the DFT code, 2 runs (128 to 168 atoms): 24 to 25 s each on one H200.", "RPBE single point, with a search for lower electronic states, in the DFT code (168 atoms): 22 s on one H200.", "r²SCAN relaxations of forms, paths and saddles in the DFT code, 4 runs (127 atoms): 303 to 896 s each on 8 vCPUs (AMD EPYC 9755, Intel Xeon)."]}